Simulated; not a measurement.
{"material": "I-42d MgGeP₂(100) on Imma BaPbO₃(011)", "family": "junctions of semiconductors and insulators", "design": {"substrate": "BaPbO3", "film": "MgGeP2", "fit": 1}, "method": "One abrupt interface between two stoichiometric slabs in vacuum, at 0 K, with the film strained to the substrate. Indices are on the axes of each space group's standard setting. Each crystal was relaxed beforehand in r²SCAN+rVV10 in VASP. The learned potential PET-MAD ranked its faces and endings, and with D3 chose the arrangement, and but for magnetic metals and some other magnets set the film's thinning and inner displacements and each slab's far face, which DFT holds as they are. r²SCAN+rVV10 in our DFT code (PAW, 480 eV, dipole correction) relaxed up to 6 Å on each side of the interface, and the same atoms of each slab alone, for up to three pairs of endings. The values are those of the pair with the highest work of separation less the cost of its two cuts, which is the potential's less what the bare slabs gain in DFT. Band edges are those of the unstrained bulk crystals in HSE06, plus any spin–orbit shift from r²SCAN in VASP, lined up by the atoms' potentials in each slab's middle, and followed to the interface along any field there.", "check_against_measurements": {"summary": "The valence offsets were compared with published measurements on 103 pairs, whatever face was measured, and the conduction offsets on 40, many of them derived from measured gaps. They were 0.91 and 0.93 eV off (root mean square). Half of the valence offsets were within 0.38 eV, but 19 missed by over 1 eV, and the worst by 3.9 eV. Sorted afterwards, those with a face that is said to be made neutral by a partly filled plane, or with a warning of a field, did no better than predicting no change, and those with a gap of over 6 eV were about 1.2 eV off. The work and the dipole are unchecked. About a fifth of the library was added after this comparison: most of its magnets, ordered alloys and semimetals, every crystal of over 24 atoms, and those with Pr, Nd or a noble gas.", "properties": {"valence offset": {"bar": "missed, with a mean error in a change of 0.92 eV, against a bar of 0.35 and 1.76 for predicting no change", "least_change_taken_as_resolved": "0.95 eV"}, "conduction offset": {"bar": "missed, with a mean error in a change of 0.70 eV, against a bar of 0.35 and 1.42 for predicting no change", "least_change_taken_as_resolved": "0.95 eV"}}}, "warnings": ["Spin–orbit coupling may close or invert BaPbO₃'s gap, which these edges don't allow for, so they may be out by a few tenths of an eV.", "Nothing tests how far the two crystals would react in time, or whether this interface could be grown. Other faces, endings or oxygen contents can give very different values."], "caution": "Some of these results are doubtful; see the notes after them.", "substrate": {"formula": "BaPbO3", "space_group": "Imma", "lattice_lengths_A": [6.028, 8.507, 6.11], "face": "(011)", "cells_in_the_ending": 2, "outer_planes_before_relaxing": "O, Pb at 0.9 Å, O at 1.8 Å, Ba₂O₄ at 2.3 Å", "on_the_relaxed_bare_face": "each element's outermost atom lies at a depth of 0.0 Å for O, 0.8 Å for Pb and 1.8 Å for Ba", "hse06_gap_eV": 0.52, "r2scan_rvv10_gap_without_spin_orbit_coupling_eV": 0.3, "spin_orbit_coupling_included": true, "bare_ionisation_energy_eV": 6.51, "bare_electron_affinity_eV": 5.99}, "film": {"formula": "MgGeP2", "space_group": "I-42d", "lattice_lengths_A": [5.746, 5.746, 10.588], "face": "(100)", "cells_in_the_ending": 1, "outer_planes_before_relaxing": "P₂, Mg₂Ge₂ at 1.4 Å, P₃ at 2.8 Å (the cut goes through a plane of P₄, and leaves it partly filled, with P₂)", "on_the_relaxed_bare_face": "each element's outermost atom lies at a depth of 0.0 Å for P, 1.3 Å for Ge and 1.6 Å for Mg", "note": "The lattice lengths are the unstrained crystal's, and the bare levels the strained film's.", "hse06_gap_eV": 2.09, "r2scan_rvv10_gap_without_spin_orbit_coupling_eV": 1.67, "spin_orbit_coupling_included": true, "bare_ionisation_energy_eV": 5.79, "bare_electron_affinity_eV": 3.7}, "fit": "1 cell of MgGeP₂(100) on 2 of BaPbO₃(011), with [010] along [100], in 63.1 Å² and 156 atoms; the film is strained by +4.9% and −1.1% in the plane and −1.8% along its normal", "values": {"valence_offset_eV": -0.13, "conduction_offset_eV": 1.44, "work_of_separation_J_per_m2": 3.15, "shortest_distance_across_A": 1.54, "interface_dipole_eV": -0.85, "alignment": "between types I and II, as the two valence edges are nearly level"}, "standard_errors": {"work_of_separation_J_per_m2": 0.09, "valence_offset_eV": 0.4, "conduction_offset_eV": 0.4, "interface_dipole_eV": 0.79}, "definitions": {"valence_offset_eV": "The film's valence edge less the substrate's.", "conduction_offset_eV": "The film's conduction edge less the substrate's.", "work_of_separation_J_per_m2": "The energy to part the interface into two relaxed slabs, with the film still strained.", "shortest_distance_across_A": "The shortest distance between an atom of the substrate and one of the film.", "interface_dipole_eV": "How far joining raises the film's levels against the substrate's, from where a common vacuum level puts them.", "standard_errors": "Rough allowances for tied endings, a field in a slab, charge in r²SCAN's bands or a semimetal's gap on the k-mesh. They aren't statistical, and leave out the method's own error."}, "search": ["the learned potential PET-MAD, with D3's dispersion, relaxed 96 placings of 6 pairs of endings, and has a work of separation of 3.19 J/m² for this one", "BaPbO₃(011) is made neutral by a partly filled outer plane, and ends, before relaxing and in 2 cells of its face, in O, Pb at 0.9 Å, O at 1.8 Å, Ba₂O₄ at 2.3 Å", "MgGeP₂ ends, before relaxing and in one cell of its face, in P₂, Mg₂Ge₂ at 1.4 Å, P₃ at 2.8 Å (the cut goes through a plane of P₄, and leaves it partly filled, with P₂)"], "other_endings": ["in the same DFT with BaPbO₃ ending in Pb, O₂ at 0.9 Å, Ba₂O₄ at 1.4 Å, Pb₂ at 2.5 Å, which ranks 0.04 J/m² behind: valence offset +0.67 eV, conduction offset +2.24 eV, dipole +0.73 eV and work of separation 3.33 J/m², with a bare ionisation energy of 5.72 eV for BaPbO₃ and P–O nearest across (its joined cell's furthest atom, of O, moved 2.32 Å; less sure, for a field in a slab, charge in r²SCAN's own bands, states deep in a bare slab's gap, a rearranged joined cell and the start of a reaction or of mixing)", "in the same DFT with BaPbO₃ ending in Pb, Ba₂O₄ at 1.1 Å, O₂ at 1.6 Å, Pb₂ at 2.5 Å and MgGeP₂ ending in P₂, Mg₂Ge₂ at 1.6 Å, P₃ at 3.0 Å (the cut goes through a plane of P₃, and leaves it partly filled, with P₂), which ranks 0.18 J/m² behind: valence offset +0.89 eV, conduction offset +2.46 eV, dipole +1.15 eV and work of separation 3.23 J/m², with a bare ionisation energy of 5.68 eV for BaPbO₃, a bare ionisation energy of 5.93 eV for MgGeP₂ and P–O nearest across (its joined cell's furthest atom, of O, moved 2.81 Å; less sure, for a field in a slab, charge in r²SCAN's own bands, states deep in a bare slab's gap, a rearranged joined cell, a rearranged bare slab and the start of a reaction or of mixing)", "another pair of endings ties with the first, in this ranking or in the potential's alone, so its values could have come first"], "bonding": "shortest distance across 1.54 Å (P–O, the film's atom first); contacts within 1.17 times their covalent radii and 0.7 Å of both atoms' shortest: P–O 4.8 per nm² at 1.54–1.57 Å, Mg–O 4.8 per nm² at 1.89–1.93 Å", "structure": {"cell_A": [[6.028, 0.0, 0.0], [0.0, 10.474, 0.0], [0.0, 0.0, 60.48]], "symbols": "O Pb O Ba Ba O O O O Pb Pb O O O O Ba Ba O O Pb Pb O O Ba Ba O O O O Pb Pb O O O O Ba Ba O O Pb Pb O O Ba Ba O O O O Pb Pb O O O O Ba Ba O O Pb Pb O O Ba Ba O O O O Pb Pb O O O O Ba Ba O O Pb Pb O O Ba Ba O O O O Pb Pb O O O O Ba Ba O Pb O P P Mg Mg Ge Ge P P P P Mg Mg Ge Ge P P P P Mg Mg Ge Ge P P P P Mg Mg Ge Ge P P P P Mg Mg Ge Ge P P P P Mg Mg Ge Ge P P P P Mg Mg Ge Ge P P", "substrate_atoms": 100, "positions_from_the_learned_potential_A": [[6.02, 1.67, 7.25], [0.0, 10.34, 8.04], [0.01, 8.32, 8.35], [3.01, 7.97, 9.05], [0.0, 3.58, 9.01], [4.44, 0.03, 9.46], [1.58, 0.04, 9.46], [1.56, 5.72, 9.35], [4.46, 5.72, 9.34], [6.03, 6.71, 10.28], [3.02, 1.27, 10.41], [4.54, 7.86, 11.38], [1.49, 7.86, 11.38], [1.52, 2.64, 11.17], [4.52, 2.64, 11.16], [6.03, 10.12, 11.66], [3.02, 4.99, 11.5], [3.02, 10.46, 12.08], [6.03, 5.16, 11.92], [3.01, 8.45, 12.83], [0.0, 3.24, 12.78], [3.01, 6.51, 13.73], [6.03, 1.27, 13.73], [0.0, 6.76, 14.09], [3.01, 1.52, 14.09], [1.51, 9.11, 14.24], [4.52, 9.11, 14.24], [4.52, 3.87, 14.24], [1.51, 3.87, 14.24], [3.01, 5.02, 15.3], [6.03, 10.25, 15.3], [1.51, 6.16, 16.36], [4.52, 6.16, 16.36], [4.52, 0.92, 16.36], [1.51, 0.92, 16.36], [3.01, 8.51, 16.52], [0.0, 3.27, 16.52], [0.0, 8.76, 16.88], [3.01, 3.53, 16.88], [0.0, 6.8, 17.79], [3.01, 1.56, 17.79], [0.0, 4.84, 18.7], [3.01, 10.07, 18.7], [3.01, 5.09, 19.05], [0.0, 10.33, 19.05], [4.52, 7.44, 19.21], [1.51, 7.44, 19.21], [1.51, 2.2, 19.21], [4.52, 2.2, 19.21], [0.0, 3.34, 20.27], [3.01, 8.58, 20.27], [4.52, 4.49, 21.33], [1.51, 4.49, 21.33], [1.51, 9.73, 21.33], [4.52, 9.73, 21.33], [0.0, 6.84, 21.49], [3.01, 1.6, 21.49], [3.01, 7.09, 21.84], [0.0, 1.85, 21.84], [3.01, 5.13, 22.75], [0.0, 10.36, 22.75], [3.01, 3.16, 23.66], [6.03, 8.4, 23.66], [0.0, 3.42, 24.01], [3.01, 8.65, 24.01], [1.51, 5.77, 24.17], [4.52, 5.77, 24.17], [4.52, 0.53, 24.17], [1.51, 0.53, 24.17], [3.01, 1.67, 25.23], [0.0, 6.91, 25.23], [1.51, 2.82, 26.29], [4.52, 2.82, 26.29], [4.52, 8.05, 26.29], [1.51, 8.05, 26.29], [3.01, 5.17, 26.45], [6.03, 10.4, 26.45], [0.0, 5.42, 26.8], [3.01, 0.18, 26.8], [6.03, 3.44, 27.7], [3.02, 8.69, 27.7], [0.05, 1.51, 28.67], [3.03, 6.73, 28.64], [3.01, 1.73, 28.84], [0.02, 7.0, 28.88], [4.52, 3.97, 29.26], [1.51, 4.02, 29.22], [1.56, 9.32, 29.27], [4.53, 9.3, 29.21], [6.02, 0.05, 30.28], [3.02, 5.27, 30.18], [4.16, 2.9, 33.21], [3.19, 1.11, 31.65], [1.49, 6.34, 31.32], [4.63, 6.25, 31.26], [0.05, 3.74, 31.41], [3.06, 8.62, 31.35], [1.05, 9.35, 32.76], [5.99, 6.91, 32.85], [0.28, 4.88, 33.91], [6.02, 1.44, 53.23], [4.39, 10.47, 53.11], [1.46, 7.04, 51.4], [5.21, 3.21, 51.64], [1.97, 0.76, 51.82], [5.44, 8.72, 51.87], [0.67, 10.0, 50.32], [3.78, 7.6, 50.54], [3.16, 2.36, 50.52], [0.45, 4.97, 50.3], [4.97, 0.99, 49.05], [2.15, 8.71, 48.85], [4.94, 6.24, 49.03], [1.97, 3.65, 49.01], [3.47, 4.94, 47.75], [0.66, 2.33, 47.59], [0.25, 7.56, 47.59], [3.47, 10.18, 47.43], [1.96, 6.27, 46.18], [4.97, 3.61, 46.18], [1.96, 1.0, 46.18], [4.98, 8.88, 46.18], [0.46, 10.18, 44.93], [3.67, 7.56, 44.77], [3.26, 2.32, 44.76], [0.45, 4.94, 44.6], [4.98, 1.03, 43.36], [1.96, 8.85, 43.35], [4.98, 6.24, 43.36], [1.96, 3.65, 43.36], [3.47, 4.94, 42.11], [0.66, 2.33, 41.94], [0.25, 7.56, 41.94], [3.47, 10.18, 41.78], [1.96, 6.27, 40.53], [4.97, 3.61, 40.53], [1.96, 1.0, 40.54], [4.98, 8.88, 40.53], [0.46, 10.18, 39.28], [3.67, 7.56, 39.12], [3.26, 2.32, 39.12], [0.45, 4.94, 38.94], [5.04, 1.09, 37.67], [1.95, 8.85, 37.69], [4.97, 6.27, 37.7], [1.98, 3.63, 37.72], [3.5, 4.9, 36.43], [0.72, 2.4, 36.21], [0.19, 7.62, 36.29], [3.46, 10.26, 36.2], [1.37, 5.59, 35.3], [5.05, 3.68, 34.74], [2.01, 1.01, 34.82], [4.8, 8.92, 34.84], [0.27, 10.37, 33.68], [2.85, 2.19, 32.7]], "relaxed_positions_A": [[6.02, 1.67, 7.25], [0.0, 10.34, 8.04], [0.01, 8.32, 8.35], [3.01, 7.97, 9.05], [0.0, 3.58, 9.01], [4.44, 0.03, 9.46], [1.58, 0.04, 9.46], [1.56, 5.72, 9.35], [4.46, 5.72, 9.34], [6.03, 6.71, 10.28], [3.02, 1.27, 10.41], [4.54, 7.86, 11.38], [1.49, 7.86, 11.38], [1.52, 2.64, 11.17], [4.52, 2.64, 11.16], [6.03, 10.12, 11.66], [3.02, 4.99, 11.5], [3.02, 10.46, 12.08], [6.03, 5.16, 11.92], [3.01, 8.45, 12.83], [0.0, 3.24, 12.78], [3.01, 6.51, 13.73], [6.03, 1.27, 13.73], [0.0, 6.76, 14.09], [3.01, 1.52, 14.09], [1.51, 9.11, 14.24], [4.52, 9.11, 14.24], [4.52, 3.87, 14.24], [1.51, 3.87, 14.24], [3.01, 5.02, 15.3], [6.03, 10.25, 15.3], [1.51, 6.16, 16.36], [4.52, 6.16, 16.36], [4.52, 0.92, 16.36], [1.51, 0.92, 16.36], [3.01, 8.51, 16.52], [0.0, 3.27, 16.52], [0.0, 8.76, 16.88], [3.01, 3.53, 16.88], [0.0, 6.8, 17.79], [3.01, 1.56, 17.79], [0.0, 4.84, 18.7], [3.01, 10.07, 18.7], [3.01, 5.09, 19.05], [0.0, 10.33, 19.05], [4.52, 7.44, 19.21], [1.51, 7.44, 19.21], [1.51, 2.2, 19.21], [4.52, 2.2, 19.21], [0.0, 3.34, 20.27], [3.01, 8.58, 20.27], [4.52, 4.49, 21.33], [1.51, 4.49, 21.33], [1.51, 9.73, 21.33], [4.52, 9.73, 21.33], [0.0, 6.84, 21.49], [3.01, 1.6, 21.49], [3.01, 7.09, 21.84], [0.0, 1.85, 21.84], [3.01, 5.13, 22.75], [0.0, 10.36, 22.75], [3.01, 3.16, 23.66], [6.03, 8.4, 23.66], [0.0, 3.42, 24.01], [3.01, 8.65, 24.01], [1.51, 5.77, 24.17], [4.52, 5.77, 24.17], [4.52, 0.53, 24.17], [1.51, 0.53, 24.17], [3.01, 1.67, 25.23], [0.0, 6.91, 25.23], [1.51, 2.82, 26.29], [4.52, 2.82, 26.29], [4.52, 8.05, 26.29], [1.51, 8.05, 26.29], [3.01, 5.17, 26.45], [6.03, 10.4, 26.45], [0.0, 5.42, 26.8], [3.01, 0.18, 26.8], [6.02, 3.45, 27.7], [3.02, 8.68, 27.7], [0.08, 1.51, 28.69], [2.99, 6.78, 28.75], [3.0, 1.8, 28.8], [0.04, 6.99, 28.89], [4.55, 4.03, 29.17], [1.46, 4.11, 29.11], [1.58, 9.37, 29.2], [4.56, 9.36, 29.11], [6.04, 0.04, 30.23], [3.01, 5.25, 30.32], [4.27, 2.91, 33.2], [3.19, 1.23, 31.63], [1.44, 6.58, 31.48], [4.7, 6.46, 31.23], [0.05, 3.92, 31.33], [3.08, 8.67, 31.23], [1.36, 9.28, 33.04], [5.92, 7.09, 32.86], [0.25, 5.06, 33.9], [6.07, 1.42, 53.32], [4.45, 10.45, 53.2], [1.52, 7.02, 51.49], [5.26, 3.2, 51.72], [2.02, 0.74, 51.91], [5.5, 8.7, 51.96], [0.73, 9.98, 50.41], [3.83, 7.58, 50.63], [3.21, 2.34, 50.6], [0.51, 4.96, 50.39], [5.03, 0.97, 49.13], [2.2, 8.69, 48.94], [4.99, 6.22, 49.12], [2.02, 3.63, 49.1], [3.53, 4.92, 47.84], [0.71, 2.31, 47.68], [0.3, 7.54, 47.67], [3.52, 10.16, 47.51], [2.02, 6.25, 46.27], [5.03, 3.6, 46.26], [2.02, 0.99, 46.27], [5.03, 8.87, 46.27], [0.51, 10.16, 45.02], [3.73, 7.55, 44.85], [3.32, 2.3, 44.85], [0.51, 4.92, 44.69], [5.03, 1.01, 43.44], [2.02, 8.83, 43.44], [5.03, 6.22, 43.45], [2.02, 3.63, 43.44], [3.53, 4.92, 42.19], [0.71, 2.31, 42.03], [0.3, 7.54, 42.03], [3.52, 10.16, 41.87], [2.02, 6.25, 40.62], [5.03, 3.6, 40.62], [2.02, 0.99, 40.62], [5.03, 8.87, 40.62], [0.51, 10.16, 39.37], [3.73, 7.55, 39.21], [3.32, 2.3, 39.21], [0.51, 4.92, 39.04], [5.1, 1.1, 37.75], [2.05, 8.84, 37.83], [5.02, 6.23, 37.8], [2.03, 3.63, 37.78], [3.57, 4.88, 36.49], [0.76, 2.42, 36.26], [0.36, 7.53, 36.46], [3.5, 10.18, 36.27], [1.5, 5.6, 35.22], [5.12, 3.75, 34.72], [2.14, 1.1, 34.87], [5.22, 9.11, 35.19], [0.46, 10.38, 33.7], [2.91, 2.31, 32.69]], "largest_force_eV_per_A": 0.074}, "notes_on_the_results": {"known_limit": "Our DFT code often warns that a k-mesh, which is shifted off Γ, lacks the crystal's symmetry. For 107 bulk crystals with that warning, the HSE06 gaps were within 0.1 eV of VASP's. Its effect on the slabs is untested. ", "warnings": ["The slab of BaPbO₃ carries a field, by which its levels are put 0.14 eV lower at the interface than in its middle. The values are less sure for that.", "BaPbO₃'s bare levels, and so the dipole, are those of its partly filled plane, and may be far from a real surface's. So may the line-up, where the crystals hardly bond.", "MgGeP₂'s bare levels, and so the dipole, are those of its partly filled plane, and may be far from a real surface's. So may the line-up, where the crystals hardly bond.", "The joined cell has next to no gap in r²SCAN, so the offsets depend on how the states there are filled.", "The joined cell has rearranged, moving an atom of O in BaPbO₃ by 2.6 Å, and another search could end elsewhere.", "The crystals have begun to react or mix, and the values include that. These atoms have lost at least half of their shortest bonds to their own crystal, and are bonded to the other: 3 O of BaPbO₃ (from Pb to P) and 1 P of MgGeP₂ (from Mg to O)."]}, "run_times": ["structure search with the learned potential PET-MAD and D3 (156 atoms): 823 s on 16 vCPUs (AMD EPYC).", "r²SCAN+rVV10 potentials and edges of a bulk crystal in our DFT code, 2 runs (8 to 10 atoms): 5 to 17 s each on 16 vCPUs (AMD EPYC).", "HSE06 band edges of a bulk crystal in our DFT code, 2 runs (8 to 10 atoms): 10 to 14 s each on 16 vCPUs (AMD EPYC, Intel Xeon).", "r²SCAN+rVV10 relaxation of a slab in our DFT code, 8 runs (56 to 156 atoms): 71 to 1,625 s each on 16 vCPUs (Intel Xeon).", "r²SCAN+rVV10 single point of a slab in our DFT code, 8 runs (56 to 156 atoms): 18 to 291 s each on 16 vCPUs (Intel Xeon)."]}